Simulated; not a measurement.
{"title": "Electromigration barriers: the divacancy in ScAl", "crystal": {"formula": "ScAl", "structure": "CsCl type", "space group": "Pm-3m (221)", "r²SCAN conventional cell's edges in Å, and its angles": [3.37, 3.37, 3.37, 90.0, 90.0, 90.0]}, "method": "Plane-wave PAW DFT in our DFT code, in a periodic cell of 108 sites, at the perfect crystal's lattice at 0 K, with no spin–orbit coupling or zero-point energy. The learned potential PET-MAD proposed the starting structures, and gives none of the values. Structures and vibrations are r²SCAN's, without spin, with 0.25 eV of Gaussian smearing and k-points about 0.22 Å⁻¹ apart. Energies are single points on an interpolated mesh that is three times as fine, extrapolated from 0.15 eV of smearing to none, each with a search for lower electronic and magnetic states at 0.31 Å⁻¹. PBEsol and RPBE take those structures, scaled to their own volumes of the crystal. The smooth cutoff's middle is 360 eV in r²SCAN and 360 eV in the others. Each energy is corrected to zero pressure, by r²SCAN's stress and bulk modulus.", "lab_check": "This method missed its lab check. The main method differed from the measured values of 12 energies of vacancies' formation and migration by 12% on average; 5 elements' activation energies of self-diffusion by 3% on average; 5 elements' diffusion coefficients at high temperatures by a factor of 6.9 on average (all too low); 7 tracers' activation energies in compounds by 27% on average (5 too high); and 4 tracers' diffusion coefficients in compounds by a factor of 110 on average (all too low). Those are in Al, Co, Cu, Mo, MoSi2, Ni2Si, Ni3Al, NiAl, TiAl and W, and we found no firm value for Ru, Rh or Ir. Only the compounds' tracers were outside our limits. Compounds were taken as exactly stoichiometric, though a slight excess of one element can move their energies by more than these misses.", "our_tests": "In r²SCAN, in five or six crystals of high symmetry, cells of over twice the size moved 24 single defects' formation energies by 2% on average (0.13 eV at most), and 10 vacancies' barriers by 2% (0.08 eV). One of those cells' 9 searches for an interstitial missed its lowest form, by 0.2 eV. Denser k-points moved such energies by under 1% on average, and prefactors by up to threefold. A second search, on another potential, repeated 20 of 20 defects' barriers, and VASP's single points differed on 13 by under 1% on average (0.04 eV at most). A search can still miss a lower form or route. ", "about": "As this defect travels it carries 1 Al atom the other way and 1 Sc atom the other way. A migration barrier is the highest saddle of the lowest route found on which the defect advances without end, over the lowest form that has the same atoms, which needn't lie on that route. How much it carries depends on its number too, so the activation energy adds its formation energy, with atoms taken from or given to the bulk. That is an effective energy at 300 °C, with the chemical potentials that the bulk's single defects set at the exact composition. Rates are from classical harmonic transition-state theory, with the forms in equilibrium with each other, and are poor for barriers under about 0.15 eV. All methods use r²SCAN's vibrations of all the free atoms, in which any mode under 1.0 THz counts as that, but for a saddle's unstable one. Diffusion is that of a walk on the listed hops. A hop with no prefactor of its own takes that of r²SCAN's limiting one, and a form with no vibrations of its own takes the entropy of r²SCAN's lowest. The walk's count of parallel paths can be threefold off. The temperatures stand for a working chip, an accelerated test and the hottest step in making its wiring, at zero pressure. The current's force isn't calculated here. Lengths are in Å, volumes in Å³, charges in e and moments in μB. Bader charges are rough, and are left out where the program found their basins unstable.", "search": {"about": "The potential tried hops of near atoms of either element into an empty site, and of two in a chain where one alone fell back. The defect had to stay within about 5 Å across, with at most three further misplaced atoms or empty sites. It sought no saddle over 7 eV. r²SCAN screened the likely hops by single points, and refined the lowest routes by climbing-image elastic bands.", "on the potential": {"forms": 73, "elastic bands": 119}, "in r²SCAN": {"single points": 12, "relaxations": 4, "elastic bands": 3}}, "effective formation energy of its lowest form, eV": {"r²SCAN": 1.74, "PBEsol": 1.91, "RPBE": 1.47, "spread": "0.44 eV, or 26% of their mean size"}, "binding energy of form 1 against its parts far apart (Al vacancy and Sc vacancy), in eV, positive if bound": {"r²SCAN": -0.06, "PBEsol": -0.04, "RPBE": -0.05}, "supercell": [[10.111, 10.111, 0.0], [10.111, 0.0, 10.111], [10.111, -10.111, 0.0]], "perfect crystal, in r²SCAN": {"Al": {"mean Bader charge": -1.28, "mean Bader volume": 25.7}, "Sc": {"mean Bader charge": 1.28, "mean Bader volume": 12.6}}, "forms, with energies over each method's lowest": [{"form": 1, "energy, eV": {"r²SCAN": 0.0, "PBEsol": 0.0, "RPBE": 0.0}, "in r²SCAN": {"parts": [{"part": "Al vacancy", "neighbours": {"Sc": "1 at 2.71, 2 at 2.73, 1 at 2.76, 1 at 2.80, 1 at 2.86, 2 at 2.88", "Al": "1 at 3.37, 4 at 3.39, 1 at 3.55"}, "neighbours in the perfect cell": {"Sc": "8 at 2.92", "Al": "6 at 3.37"}, "neighbours' mean Bader charges": {"Sc": 1.28, "Al": -1.46}}, {"part": "Sc vacancy", "neighbours": {"Al": "5 at 2.54, 2 at 2.57, 1 at 2.59", "Sc": "5 at 3.49, 1 at 3.57"}, "neighbours in the perfect cell": {"Al": "8 at 2.92", "Sc": "6 at 3.37"}, "neighbours' mean Bader charges": {"Al": -0.98, "Sc": 1.27}}], "the parts' distances from each other": [5.59], "structure": {"elements, in order": "Al53Sc53", "positions": [[0.2112, 0.1859, 0.2147], [3.1733, 0.1686, 0.1969], [3.1557, 0.1859, 3.1589], [3.158, 3.1316, 0.2122], [6.6677, -6.7018, 0.0084], [6.7569, -3.3625, 0.0231], [6.7349, -3.4114, 3.3303], [6.7831, -0.0292, -0.0314], [6.7886, -0.0077, 3.3846], [6.7441, 0.0115, 6.7373], [6.7739, 3.3695, -0.0154], [6.774, 3.382, 3.3675], [6.7456, 6.7421, 0.0282], [10.3287, -6.9705, 0.2117], [10.3367, -6.9652, 3.1445], [10.1068, -3.3258, -0.0049], [10.1025, -3.3469, 3.3784], [10.1509, -3.4119, 6.7467], [10.0752, -0.0311, -0.0395], [10.0654, -0.0125, 3.4163], [10.0969, -0.0077, 6.693], [10.1167, 3.4129, -0.0488], [10.1043, 3.4092, 3.377], [10.1135, 3.3823, 6.7075], [10.0912, 6.7044, 0.001], [10.1263, 6.7042, 3.3555], [13.2696, -6.9706, 3.1524], [13.473, -6.7016, 6.8132], [13.4823, -3.321, -0.0009], [13.4865, -3.3258, 3.3743], [13.4584, -3.3628, 6.7246], [13.5106, -0.0378, -0.0298], [13.5204, -0.0311, 3.4065], [13.5123, -0.0293, 6.6987], [13.506, 3.3753, -0.0243], [13.5303, 3.4124, 3.3646], [13.4969, 3.3697, 6.7077], [13.4802, 6.7047, 3.3904], [13.4534, 6.742, 6.7355], [16.8164, -6.7065, 6.776], [16.8507, -3.3831, 3.3374], [16.8275, -3.3974, 6.7647], [16.8158, -0.0216, -0.0117], [16.8094, -0.0167, 3.3767], [16.8234, -0.0035, 6.7692], [16.7615, 3.4332, 3.3155], [16.8327, 3.3604, 6.7596], [16.8532, 6.7194, 6.7392], [20.2549, -3.3833, 6.741], [20.4588, 0.1872, 3.1334], [20.2157, -0.0166, 6.7829], [20.277, 3.4338, 6.8305], [23.6041, -0.0216, 6.7765], [4.9724, -1.6522, 1.666], [5.1851, 1.6628, 1.6886], [15.0908, -8.4176, 4.9973], [15.0868, -5.1344, 1.6764], [8.5073, -5.1338, 1.6784], [8.4175, -1.6896, 1.6975], [8.3969, -1.7377, 5.0846], [8.4762, 1.6889, 1.6711], [8.4012, 1.7139, 5.0803], [18.595, -8.4175, 8.5017], [8.4202, 5.0523, 1.6825], [18.5153, -5.0224, 5.0768], [18.6089, -1.6145, 1.6963], [11.8033, -4.9418, 1.678], [11.8029, -5.1335, 4.9737], [11.787, -1.6293, 1.6943], [11.7838, -1.69, 5.0639], [11.8152, -1.6522, 8.509], [11.791, 1.678, 1.6902], [11.8102, 1.689, 5.0056], [11.7925, 1.663, 8.2964], [11.8446, 5.0531, 1.637], [11.7991, 5.0521, 5.0613], [21.9158, -5.1341, 8.5056], [11.8785, 8.2313, 1.6027], [21.8962, -1.6141, 4.9834], [15.1076, -5.1157, 4.996], [15.1142, -4.9517, 8.4783], [15.176, -1.7012, 1.6834], [15.2097, -1.7225, 5.0804], [15.0409, -1.7083, 8.5516], [15.1234, 1.6724, 1.6807], [15.1951, 1.6942, 5.0578], [15.0974, 1.6719, 8.4952], [15.0651, 5.1809, 1.5839], [15.1883, 5.0796, 5.0861], [15.1018, 5.0076, 8.4907], [15.1277, 8.4748, 4.9955], [25.3092, -1.7253, 8.3943], [18.5961, -5.1155, 8.4849], [18.5822, -1.6392, 5.0101], [18.5121, -1.7226, 8.3825], [18.4116, 1.6825, 1.689], [18.607, 1.6966, 4.9853], [18.535, 1.6945, 8.397], [18.5918, 4.9707, 5.0003], [18.5062, 5.0796, 8.4041], [18.5969, 8.4747, 8.4648], [21.9089, -1.7015, 8.4161], [21.9035, 1.6825, 5.1804], [21.9116, 1.6727, 8.4687], [22.0089, 5.1808, 8.5274], [25.2943, 1.682, 8.409]]}}}, {"form": 2, "energy, eV": {"r²SCAN": 0.33, "PBEsol": 0.37, "RPBE": 0.27}, "in r²SCAN": {"parts": ["Sc vacancy", "Sc vacancy", "Sc on Al's site"], "the parts' distances from each other, from an antisite's lattice site": [3.37, 2.92, 2.92]}}, {"form": 3, "energy, eV": {"r²SCAN": 0.58, "PBEsol": 0.58, "RPBE": 0.55}, "in r²SCAN": {"parts": ["Al vacancy", "Sc vacancy"], "the parts' distances from each other": [2.92]}}, {"form": 4, "energy, eV": {"r²SCAN": 0.96, "PBEsol": 0.89, "RPBE": 0.88}, "in r²SCAN": {"parts": ["Al vacancy", "Al vacancy", "Al on Sc's site"], "the parts' distances from each other, from an antisite's lattice site": [3.37, 2.92, 2.92]}}], "hops, with energies likewise": [{"hop": 1, "from form": 3, "to form": 2, "moves": ["Sc goes 2.29 Å, from Sc's site to Al's site"], "saddle, eV": {"r²SCAN": 0.79, "PBEsol": 0.78, "RPBE": 0.69}}, {"hop": 2, "from form": 3, "to form": 4, "moves": ["Al goes 2.74 Å along about ⟨-111⟩, from Al's site to Sc's site"], "saddle, eV": {"r²SCAN": 1.26, "PBEsol": 1.17, "RPBE": 1.09}, "r²SCAN Vineyard prefactor from form 1, THz": 44.0}], "directions": {"in any direction": {"the hops in one period of r²SCAN's route, each in some orientation and sense": [2, 2, 1, 1], "limiting hop": {"r²SCAN": 2, "PBEsol": 2, "RPBE": 2}, "migration barrier, eV": {"r²SCAN": 1.26, "PBEsol": 1.17, "RPBE": 1.09, "spread": "0.18 eV, or 15% of their mean size"}, "form 1 isn't on this route, whose barrier from its own lowest form is, in eV": {"r²SCAN": 0.93, "PBEsol": 0.8, "RPBE": 0.81}, "activation energy, with its formation, eV": {"r²SCAN": 3.0, "PBEsol": 3.08, "RPBE": 2.55, "spread": "0.52 eV, or 18% of their mean size"}, "r²SCAN migration volume": 3.8, "rates": {"r²SCAN unstable mode, i THz": 2.4, "r²SCAN Vineyard prefactor from form 1, in the fixed cell, THz": 44.0, "prefactor with thermal expansion, as used, THz": 110.0, "log10 of the passages over one such saddle each way, per second, over the number of defects in the lowest form": {"100 °C": {"r²SCAN": -3.0, "PBEsol": -1.8, "RPBE": -0.6, "spread": 2.4}, "300 °C": {"r²SCAN": 2.9, "PBEsol": 3.7, "RPBE": 4.5, "spread": 1.6}, "400 °C": {"r²SCAN": 4.6, "PBEsol": 5.3, "RPBE": 5.9, "spread": 1.3}}}, "log10 of the defect's own diffusion coefficient at 300 °C, in cm²/s": {"r²SCAN": -13.1, "PBEsol": -12.3, "RPBE": -11.5}, "limiting saddle, in r²SCAN": {"moving atoms": [{"element": "Al", "off the straight line": 0.44, "neighbours": {"Al": "2 at 2.77, 2 at 3.08", "Sc": "2 at 2.81, 1 at 3.14, 1 at 3.30"}, "Bader charge": -0.52, "Bader volume": 25.8}], "structure": {"elements, in order": "Al53Sc53", "positions": [[3.3689, -3.3997, -0.0254], [2.0279, 0.838, 0.838], [3.1214, 0.1707, 3.2942], [3.1214, 3.2943, 0.1712], [6.7744, -6.8372, 0.0909], [6.7442, -3.3484, 0.0732], [6.7261, -3.3299, 3.2786], [6.7237, 0.0326, 0.033], [6.7443, 0.04, 3.3031], [6.7246, 0.0529, 6.748], [6.7443, 3.3034, 0.041], [6.7375, 3.2992, 3.2985], [6.7244, 6.7482, 0.0521], [10.3969, -6.8265, 0.1585], [10.345, -6.9132, 3.1976], [10.0789, -3.3281, -0.0286], [10.0695, -3.3077, 3.4076], [10.1099, -3.3277, 6.7839], [10.1382, -0.0518, -0.0518], [10.1151, -0.0495, 3.4176], [10.1123, -0.0514, 6.7145], [10.115, 3.4175, -0.0487], [10.109, 3.4183, 3.4178], [10.0872, 3.4134, 6.68], [10.1128, 6.7146, -0.0525], [10.0878, 6.6804, 3.4138], [13.2325, -6.9301, 3.1807], [13.5314, -6.7105, 6.8037], [13.5328, -3.3254, -0.0164], [13.531, -3.307, 3.4012], [13.497, -3.3324, 6.7792], [13.4512, -0.0419, -0.0422], [13.4641, -0.0345, 3.4083], [13.4803, -0.0241, 6.7113], [13.4642, 3.4081, -0.0339], [13.4697, 3.3984, 3.398], [13.5223, 3.3762, 6.6878], [13.5219, 6.6882, 3.3767], [13.596, 6.7263, 6.7267], [16.8497, -6.8047, 6.7542], [16.8494, -3.3564, 3.3065], [16.8565, -3.3636, 6.7479], [16.8853, 0.047, 0.0474], [16.8852, 0.0898, 3.2735], [16.8552, 0.074, 6.7625], [16.9104, 3.2368, 3.2361], [16.8372, 3.2784, 6.7807], [16.8088, 6.7514, 6.7518], [20.1417, -3.388, 6.7233], [20.508, 0.1578, 3.2844], [20.1896, -0.0276, 6.7829], [20.18, 3.407, 6.8029], [23.644, -0.0152, 6.7857], [4.9046, -1.5893, 1.6259], [4.9644, 1.628, 1.6282], [15.0938, -8.4044, 4.9846], [15.0934, -5.1258, 1.7066], [8.5128, -5.1234, 1.7015], [8.4326, -1.6584, 1.6744], [8.3542, -1.6959, 5.0803], [8.5136, 1.6764, 1.6767], [8.4205, 1.6747, 5.0479], [18.6518, -8.4511, 8.4662], [8.4206, 5.0489, 1.6746], [18.4485, -5.0617, 5.049], [18.652, -1.6454, 1.6597], [11.7994, -4.8633, 1.7185], [11.7976, -5.0988, 5.0125], [11.7973, -1.6651, 1.6833], [11.8049, -1.7289, 5.0864], [11.8086, -1.4862, 8.6241], [11.7795, 1.6876, 1.6879], [11.7896, 1.6897, 5.0353], [11.7635, 1.7008, 8.3001], [11.7897, 5.0358, 1.6895], [11.8195, 5.0941, 5.0943], [21.9237, -5.0542, 8.4342], [11.7636, 8.2999, 1.7002], [21.9238, -1.6766, 5.0574], [15.1291, -5.1007, 5.0103], [15.2426, -5.0454, 8.4445], [15.1771, -1.6511, 1.6858], [15.2426, -1.6666, 5.0662], [15.1228, -1.6194, 8.4912], [15.0677, 1.6699, 1.6702], [15.1851, 1.6794, 5.0282], [15.016, 1.6262, 8.5223], [15.1849, 5.029, 1.6792], [15.2701, 5.0203, 5.0202], [15.1392, 4.9723, 8.4941], [15.1392, 8.4941, 4.9729], [25.3382, -1.6725, 8.438], [18.5555, -5.1304, 8.4968], [18.5554, -1.6143, 4.9811], [18.4784, -1.6909, 8.4198], [18.7716, 1.5461, 1.5464], [18.6234, 1.7015, 4.9868], [18.5433, 1.6746, 8.4531], [18.5489, 5.0085, 5.0084], [18.4653, 5.0798, 8.4153], [18.5773, 8.5024, 8.5022], [21.918, -1.7434, 8.3671], [21.9104, 1.7185, 5.2473], [21.9082, 1.6838, 8.4461], [21.9158, 5.0854, 8.382], [25.2887, 1.6861, 8.4603]]}}}}, "for reference, copper's vacancy, calculated alike": {"migration barrier, eV": {"r²SCAN": 0.81, "PBEsol": 0.82, "RPBE": 0.69}, "activation energy, with its formation, eV": {"r²SCAN": 1.96, "PBEsol": 2.07, "RPBE": 1.68}}, "doubts": ["Some of these results are doubtful; see the notes after them."], "notes_on_the_results": {"doubts": ["The search found other magnetic states, lower by up to 0.02 eV in r²SCAN. Their energies are used, but their structures weren't relaxed again. r²SCAN tends to overstate metals' magnetism."]}, "run_times": ["r²SCAN relaxation of the crystal, and its stresses in each functional, in our DFT code (2 atoms): 22 s on 16 vCPUs (AMD EPYC).", "r²SCAN relaxation in our DFT code (108 atoms): 13 s on 16 vCPUs (AMD EPYC).", "r²SCAN single point, with a search for lower electronic states, in our DFT code (108 atoms): 353 s on 16 vCPUs (AMD EPYC).", "PBEsol single point, with a search for lower electronic states, in our DFT code (108 atoms): 149 s on 16 vCPUs (AMD EPYC).", "RPBE single point, with a search for lower electronic states, in our DFT code (108 atoms): 196 s on 16 vCPUs (AMD EPYC).", "r²SCAN vibrations in our DFT code, 4 runs (106 to 108 atoms): 9 to 300 s each on one H200.", "search for forms and paths on a learned potential (106 atoms): 1,043 s on 16 vCPUs (AMD EPYC).", "r²SCAN single points on proposed structures in our DFT code, 2 runs (106 atoms): 155 to 159 s each on 16 vCPUs (AMD EPYC).", "r²SCAN relaxation in our DFT code, 4 runs (106 atoms): 7 to 11 s each on one H200.", "r²SCAN climbing-image elastic band in our DFT code, 3 runs (106 atoms): 17 to 29 s each on one H200.", "r²SCAN single point, with a search for lower electronic states, in our DFT code, 6 runs (106 atoms): 16 to 27 s each on one H200.", "PBEsol single point, with a search for lower electronic states, in our DFT code, 6 runs (106 atoms): 12 to 14 s each on one H200.", "RPBE single point, with a search for lower electronic states, in our DFT code, 6 runs (106 atoms): 13 to 24 s each on one H200."]}